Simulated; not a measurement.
{"formula": "Fr4Mg3H10", "space_group": "Cmce", "property": "orbital make-up of the electronic states", "method": {"name": "r²SCAN, with Löwdin's projections of the states", "program": "our DFT code", "known_error": "In our tests on 61 crystals, our DFT code and VASP agreed within 0.05 eV on a centre and 1 point on a share nine times in ten, but another choice of orbitals often changes a share by 10 to 60% of itself, and typically moves a centre by 0.1 eV, or by 0.3 for an early metal's d and 0.7 for a metal's p."}, "notes": ["Our DFT code projects the states on free atoms' orbitals, made orthogonal by Löwdin's method, and our own script averages over energy, so counts and shares are approximate.", "A shell's centre is the mean energy of the middle 80% of its filled states, over all its element's atoms, and its marks are the means around their 10% and 90% points. Its count includes its share of the bonds, so a formally empty shell has one too.", "Energies are from the valence-band top, and states are counted down to −12 eV. A shell may have gaps between its marks, so its centre is a mean and needn't be a level. Weight in a distant band can pull a mark far out, and the centre too.", "The shares of the highest filled and the lowest empty state are means over any states that are degenerate with them. Those within 0.3 eV can differ, since a flatter band nearby can outweigh that state.", "The values leave out spin–orbit coupling.", "The remaining notes are on the crystal's structure and ground state.", "Nearly all the compounds of Fr from which the hull is built are copies of like elements' compounds, so a missing competing phase is likelier than usual.", "The gap in r²SCAN is typically 20 to 30% too narrow, by our tests."], "caution": "Some of these results are doubtful; see the notes after them.", "values": {"filled_shells": {"H 1s": {"electrons_per_atom": 1.7, "centre_eV": -1.37, "lower_mark_eV": -3.9, "upper_mark_eV": -0.3}}, "shares_within_0.3_eV_of_the_valence_band_top_percent": {"H 1s": 93, "the rest": 7}, "shares_within_0.3_eV_of_the_conduction_band_bottom_percent": {"H 1s": 4, "the rest": 96}, "shares_of_the_highest_filled_state_percent": {"H 1s": 92, "the rest": 8}, "shares_of_the_lowest_empty_state_percent": {"H 1s": 3, "the rest": 97}}, "structure": {"cell": {"a": 6.329, "b": 15.003, "c": 13.873}, "sites": [["Fr", "8f", 0, 0.0506, 0.3604], ["Fr", "8f", 0, 0.2478, 0.1065], ["Mg", "4a", 0, 0, 0], ["Mg", "8f", 0, 0.1134, 0.844], ["H", "8e", 0.25, 0.3951, 0.25], ["H", "8f", 0, 0.0235, 0.1402], ["H", "8f", 0, 0.2391, 0.8517], ["H", "16g", 0.2027, 0.0925, 0.9592]], "relaxed_in": "r²SCAN", "starting_structure": "a guess, made by putting other elements into another crystal's structure, with its cell estimated from like compounds, by learned potentials and a fit to DFT's volumes"}, "ground_state": {"method": "r²SCAN", "program": "our DFT code", "energy_above_hull_meV_per_atom": 0, "magnetic_order": "none"}, "notes_on_the_results": {"notes": ["The rest of the states lies in shells that aren't named, such as most elements' outer s, or in no orbital, as between the atoms. At the conduction-band bottom it is so large that the named shells are a poor description. Most metals' empty p shells aren't projected on, so their neighbours' counts and shares take in part of that weight."]}, "run_times": {"this_property": ["Our DFT code, r²SCAN single point with density of states (34 atoms, 75 k-points, 400-point k-mesh for the density of states): 2.7 min on 16 vCPUs (Intel Xeon)."]}}